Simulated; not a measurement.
{"formula": "Zr3Ni2Cu4", "space_group": "P-62m", "property": "plasma frequency and Fermi velocity", "method": {"name": "r²SCAN", "program": "The DFT code and BoltzTraP2 26.3.1", "known_error": "In our tests on 28 metals, its plasma frequencies missed the measured ones by 13% in the median and were mostly too high, most of all in the magnets Fe and FeSn, at 1.7 and 2.6 times the measured."}, "notes": ["BoltzTraP2 interpolated the bands from 336 irreducible k-points. The sums over the Fermi surface are at 300 K, without spin–orbit coupling. The plasma frequency is Drude's, unscreened. All electrons are taken to have one mean free path λ, which isn't calculated. Correlations that make electrons heavier are left out."], "values": {"plasma_frequency_eV": 3.44, "rms_fermi_velocity_1e5_m_per_s": 3.48, "resistivity_times_mean_free_path_1e-16_ohm_m2": 15.2, "lowest_plasma_frequency_eV": 2.58, "highest_plasma_frequency_eV": 4.72, "resistivity_times_mean_free_path_along_best_axis_1e-16_ohm_m2": 8.99, "resistivity_times_mean_free_path_along_worst_axis_1e-16_ohm_m2": 23.4}, "structure": {"cell": {"a": 6.795, "c": 3.36}, "sites": [["Zr", "3f", 0.4096, 0, 0], ["Ni", "2d", "1/3", "2/3", 0.5], ["Cu", "1a", 0, 0, 0], ["Cu", "3g", 0.7414, 0, 0.5]], "relaxed_in": "r²SCAN", "starting_structure": "a guess, made by putting other elements into another crystal's structure, and relaxing or resizing it with learned potentials"}, "ground_state": {"method": "r²SCAN", "program": "dft", "energy_above_hull_meV_per_atom": 6, "magnetic_order": "none"}, "notes_on_the_results": {"notes": ["The plasma frequency is 2.58 eV in the ab plane and 4.72 along c, with a root mean square of 3.44. On their own k-mesh, these sums have 0.56 states per eV and atom at the Fermi level.", "The resistivity times λ is 23.4 × 10⁻¹⁶ Ω m² in the ab plane and 8.99 along c, with a harmonic mean of 15.2."]}, "run_times": {"this_property": ["r²SCAN single point with band energies, 2 runs (9 atoms, 432 k-points): 26 s (bands at 64 k-points) and 34 s (bands at 154 k-points) on 4 vCPUs (AMD EPYC).", "r²SCAN single point with band energies, 3 runs (9 atoms, 432 k-points): from 19 s (bands at 336 k-points) to 25 s (bands at 320 k-points) on 16 vCPUs (AMD EPYC), summing to 68 s.", "BoltzTraP2, band interpolation and Boltzmann transport, 3 runs (9 atoms, 7 bands): from 4 s (64 irreducible k-points) to 5 s (336 irreducible k-points) on 4 vCPUs (AMD EPYC), summing to 14 s.", "Together these used 23 vCPU-minutes."]}}